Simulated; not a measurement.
{"formula": "Ce2PtP2O", "space_group": "C2/m", "property": "orbital make-up of the electronic states", "method": {"name": "r²SCAN, with Löwdin's projections of the states", "program": "our DFT code", "known_error": "In our tests on 61 crystals, our DFT code and VASP agreed within 0.05 eV on a centre and 1 point on a share nine times in ten, but another choice of orbitals often changes a share by 10 to 60% of itself, and typically moves a centre by 0.1 eV, or by 0.3 for an early metal's d and 0.7 for a metal's p."}, "notes": ["Our DFT code projects the states on free atoms' orbitals, made orthogonal by Löwdin's method, and our own script averages over energy, so counts and shares are approximate.", "A shell's centre is the mean energy of the middle 80% of its filled states, over all its element's atoms, and its marks are the means around their 10% and 90% points. Its count includes its share of the bonds, so a formally empty shell has one too.", "What a shell has below the lowest energy that is counted, as in the 2s bands of N, O and F, is left out, so its count can be short.", "Energies are from the Fermi level, and states are counted down to −12 eV. A shell may have gaps between its marks, so its centre is a mean and needn't be a level. Weight in a distant band can pull a mark far out, and the centre too.", "Densities of states are of both spins, and are converged to about 5%, except beside narrow peaks and in dips. Those at the Fermi level are averaged over about 0.1 eV, so beside a steep edge they take in its tail.", "The rest of the states lies in shells that aren't named, such as most elements' outer s, or in no orbital, as between the atoms. Most metals' empty p shells aren't projected on, so their neighbours' counts and shares take in part of that weight.", "The d shell of Ce is wide enough to take in part of the neighbours' states, so its weight in the filled states and at the Fermi level can be too high.", "These states are calculated without spin–orbit coupling, which would split Ce 4f and Pt 5d.", "The remaining notes are on the crystal's structure and ground state.", "r²SCAN leaves the 4f electron of trivalent Ce at the Fermi level, which can make an insulator a metal. A partly filled 4f shell has several states in r²SCAN, and a calculation can end in one that is up to 0.1 eV per atom above the lowest.", "r²SCAN can give a metal moments that are too large, or that the real one lacks, and can choose the wrong order."], "structure": {"cell": {"a": 14.991, "b": 4.112, "c": 9.847, "beta": 129.62}, "sites": [["Ce", "4i", 0.1301, 0, 0.4532], ["Ce", "4i", 0.1734, 0, 0.1085], ["Pt", "4i", 0.4182, 0, 0.2051], ["P", "4i", 0.1426, 0, 0.7667], ["P", "4i", 0.4569, 0, 0.8596], ["O", "4i", 0.2708, 0, 0.4155]], "relaxed_in": "r²SCAN", "starting_structure": "a guess, made by putting other elements into another crystal's structure, and relaxing or resizing it with learned potentials"}, "values": {"filled_shells": {"Ce 5d": {"electrons_per_atom": 1.8, "centre_eV": -3.57, "lower_mark_eV": -7.4, "upper_mark_eV": -0.8}, "Ce 4f": {"electrons_per_atom": 1.1, "centre_eV": -0.62, "lower_mark_eV": -3.6, "upper_mark_eV": 0.0}, "Pt 5d": {"electrons_per_atom": 8.9, "centre_eV": -3.82, "lower_mark_eV": -5.9, "upper_mark_eV": -1.6}, "P 3p": {"electrons_per_atom": 3.6, "centre_eV": -3.44, "lower_mark_eV": -5.9, "upper_mark_eV": -0.9}, "O 2p": {"electrons_per_atom": 4.7, "centre_eV": -4.57, "lower_mark_eV": -5.3, "upper_mark_eV": -3.5}}, "states_at_the_fermi_level_per_eV_per_atom": 0.96, "mean_states_per_eV_per_atom_in_ranges_from_the_fermi_level": {"−1.5 to 0 eV": 0.61, "−0.3 to 0 eV": 0.81, "0 to 0.3 eV": 0.48, "0 to 1.5 eV": 2.08}, "shares_at_the_fermi_level_percent": {"Ce 4f": 85, "Ce 5d": 6, "P 3p": 5, "Pt 5d": 3, "the rest": 2}, "states_at_the_fermi_level_per_eV_per_atom_of_its_element": {"Ce 5d": 0.18, "Ce 4f": 2.45, "Pt 5d": 0.16, "P 3p": 0.13, "O 2p": 0.017}}, "ground_state": {"method": "r²SCAN", "program": "our DFT code", "energy_above_hull_meV_per_atom": 11, "magnetic_order": "antiferromagnetic"}, "notes_on_the_results": {"notes": ["Within 1.5 eV of the Fermi level the density of states, per eV and atom and averaged over about 0.1 eV, is highest (3.88) at the upper end of that range. Within 1.5 eV of the Fermi level it is lowest (0.27) at +0.30 eV."]}, "run_times": {"this_property": ["Our DFT code, r²SCAN single point with density of states, with its SCF unconverged (24 atoms, 5×5×5 k-mesh, 9×9×9 k-mesh for the density of states, spin-polarised): 8.4 min on 16 vCPUs (Intel Xeon).", "Our DFT code, r²SCAN single point with density of states (24 atoms, 5×5×5 k-mesh, 9×9×9 k-mesh for the density of states, spin-polarised): 25 min on 32 vCPUs (Intel Xeon).", "Together these used 16 vCPU-hours."]}}